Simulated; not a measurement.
{"series": "Selective deposition: MoO₂Cl₂ [dichlorodioxomolybdenum] on a layer of triazole [1,2,4-triazole] on each surface", "what_changes": "the surface", "about": "These values are gathered from the members' own records, and the series may have further members that aren't given here. A pair of members is compared in the methods that have both. The methods disagree on it if two put it in opposite orders, each by more than any stated margin, and it's otherwise too close to tell if one is within that margin. Signs are counted likewise. A percentage is null where the mean size is within the margin. Agreement between methods doesn't show that they're right.", "quantities": [{"quantity": "the whole precursor's adsorption energy on the full layer, in eV", "methods_and_checks": ["Plane-wave PAW DFT on slabs in the DFT code. Learned potentials proposed the structures, r²SCAN+rVV10 converged them, and any other method is a single point on those. Energies have no zero-point terms. Each member has the fastest of its searched reactions, by transition-state theory at 250 °C and 10 Pa, so the sort can change along the series. A product can fall back until its by-product leaves, or until a further step uses it up, which is assumed to take a second. An H atom that splits off an arriving molecule on a metal is assumed not to return. The layer is one packing in a small periodic cell, on an ideal slab, and a missing molecule repeats in every cell. A real layer has a range of gaps, and boundaries and dirt, and can spread aside to make room. A co-reactant can also change it, as by hydrolysing a silane's remaining ligands. So these numbers don't say whether a real film grows. No barrier in a layer has been checked against a measurement. Forty cases on layers were searched again, from another seed and with twice the effort. In r²SCAN+rVV10, 76 bound states moved by 0.06 eV on average (5% of the binding), and three were lower by 0.2 to 0.9 eV. 126 reactions' tops moved by 0.15 eV (13% of their mean distance from the gas's level): 12 were lower by 0.2 to 1.3 eV, and 14 higher by 0.2 to 1.0. So the fastest rate at 250 °C moved over a hundredfold on 17 of 75 faces. Both searches share their potentials and their rules for sites, and can miss the same path. These are calculated steps on ideal slabs, and no forecast of whether or where a film grows, even where the methods agree. A rule that we built on such steps called 22 of 50 published cases of selective deposition rightly (44%), where always saying “no selectivity” gets 25."], "members": [{"member": "amorphous Al₂O₃ with 7.2 OH per nm²", "r²SCAN+rVV10": -1.37, "rev-vdW-DF2": -1.14, "optB88-vdW": -1.37, "HSE06-D3(BJ)": -1.39}, {"member": "amorphous SiO₂ with 4.1 OH per nm²", "r²SCAN+rVV10": -1.09, "rev-vdW-DF2": -0.96, "optB88-vdW": -1.1, "HSE06-D3(BJ)": -1.15, "ωB97M-V": -1.06}, {"member": "amorphous Si₃N₄ with 4.3 NH₂ and 4.3 NH per nm²", "r²SCAN+rVV10": -1.27, "rev-vdW-DF2": -1.09, "optB88-vdW": -1.29, "HSE06-D3(BJ)": -1.33, "ωB97M-V": -1.31}, {"member": "bare Mo(110)", "r²SCAN+rVV10": -2.82, "rev-vdW-DF2": -2.46, "optB88-vdW": -2.56}, {"member": "bare TiN(100)", "r²SCAN+rVV10": -0.99, "rev-vdW-DF2": -0.84, "optB88-vdW": -1.0}], "agreement": {"margin": 0.1, "all methods": {"on_each_member's_sign": {"agree": 5, "disagree": 0}, "on_each_pair's_order": {"agree": 8, "disagree": 0, "too_close_to_tell": 2}}, "rev-vdW-DF2 against r²SCAN+rVV10": {"on_each_member's_sign": {"agree": 5, "disagree": 0}, "on_each_pair's_order": {"agree": 8, "disagree": 0, "too_close_to_tell": 2}, "mean_difference": 0.21, "mean_absolute_difference_as_percent_of_the_mean_size": 13.9, "mean_absolute_difference_in_changes_between_members_as_percent_of_their_mean_size": 13.7}, "optB88-vdW against r²SCAN+rVV10": {"on_each_member's_sign": {"agree": 5, "disagree": 0}, "on_each_pair's_order": {"agree": 8, "disagree": 0, "too_close_to_tell": 2}, "mean_difference": 0.044, "mean_absolute_difference_as_percent_of_the_mean_size": 4.0, "mean_absolute_difference_in_changes_between_members_as_percent_of_their_mean_size": 14.5}, "HSE06-D3(BJ) against r²SCAN+rVV10": {"on_each_member's_sign": {"agree": 3, "disagree": 0}, "on_each_pair's_order": {"agree": 2, "disagree": 0, "too_close_to_tell": 1}, "mean_difference": -0.0467, "mean_absolute_difference_as_percent_of_the_mean_size": 3.8, "mean_absolute_difference_in_changes_between_members_as_percent_of_their_mean_size": 14.3}, "ωB97M-V against r²SCAN+rVV10": {"on_each_member's_sign": {"agree": 2, "disagree": 0}, "on_each_pair's_order": {"agree": 1, "disagree": 0}, "mean_difference": -0.005, "mean_absolute_difference_as_percent_of_the_mean_size": 3.0, "mean_absolute_difference_in_changes_between_members_as_percent_of_their_mean_size": 38.9}}}, {"quantity": "the energy of the fastest reaction's top on the full layer, from the reactants, in eV"}, {"quantity": "the whole precursor's adsorption energy on the layer with one molecule missing, in eV", "methods_and_checks": ["Plane-wave PAW DFT on slabs in the DFT code. Learned potentials proposed the structures, r²SCAN+rVV10 converged them, and any other method is a single point on those. Energies have no zero-point terms. Each member has the fastest of its searched reactions, by transition-state theory at 250 °C and 10 Pa, so the sort can change along the series. A product can fall back until its by-product leaves, or until a further step uses it up, which is assumed to take a second. An H atom that splits off an arriving molecule on a metal is assumed not to return. The layer is one packing in a small periodic cell, on an ideal slab, and a missing molecule repeats in every cell. A real layer has a range of gaps, and boundaries and dirt, and can spread aside to make room. A co-reactant can also change it, as by hydrolysing a silane's remaining ligands. So these numbers don't say whether a real film grows. No barrier in a layer has been checked against a measurement. Forty cases on layers were searched again, from another seed and with twice the effort. In r²SCAN+rVV10, 76 bound states moved by 0.06 eV on average (5% of the binding), and three were lower by 0.2 to 0.9 eV. 126 reactions' tops moved by 0.15 eV (13% of their mean distance from the gas's level): 12 were lower by 0.2 to 1.3 eV, and 14 higher by 0.2 to 1.0. So the fastest rate at 250 °C moved over a hundredfold on 17 of 75 faces. Both searches share their potentials and their rules for sites, and can miss the same path. These are calculated steps on ideal slabs, and no forecast of whether or where a film grows, even where the methods agree. A rule that we built on such steps called 22 of 50 published cases of selective deposition rightly (44%), where always saying “no selectivity” gets 25."], "members": [{"member": "amorphous Al₂O₃ with 7.2 OH per nm²", "r²SCAN+rVV10": -1.43, "rev-vdW-DF2": -1.25, "optB88-vdW": -1.46, "HSE06-D3(BJ)": -1.55, "ωB97M-V": -1.43}, {"member": "amorphous SiO₂ with 4.1 OH per nm²", "r²SCAN+rVV10": -1.09, "rev-vdW-DF2": -0.92, "optB88-vdW": -1.09, "HSE06-D3(BJ)": -1.1, "ωB97M-V": -1.15}, {"member": "amorphous Si₃N₄ with 4.3 NH₂ and 4.3 NH per nm²", "r²SCAN+rVV10": -1.45, "rev-vdW-DF2": -1.24, "optB88-vdW": -1.43, "HSE06-D3(BJ)": -1.44, "ωB97M-V": -1.57}, {"member": "bare Mo(110)", "r²SCAN+rVV10": -5.19, "rev-vdW-DF2": -4.64, "optB88-vdW": -4.61}, {"member": "bare TiN(100)", "r²SCAN+rVV10": -2.0, "rev-vdW-DF2": -1.33, "optB88-vdW": -1.63}], "agreement": {"margin": 0.1, "all methods": {"on_each_member's_sign": {"agree": 5, "disagree": 0}, "on_each_pair's_order": {"agree": 7, "disagree": 1, "too_close_to_tell": 2}}, "rev-vdW-DF2 against r²SCAN+rVV10": {"on_each_member's_sign": {"agree": 5, "disagree": 0}, "on_each_pair's_order": {"agree": 7, "disagree": 0, "too_close_to_tell": 3}, "mean_difference": 0.356, "mean_absolute_difference_as_percent_of_the_mean_size": 15.9, "mean_absolute_difference_in_changes_between_members_as_percent_of_their_mean_size": 15.6}, "optB88-vdW against r²SCAN+rVV10": {"on_each_member's_sign": {"agree": 5, "disagree": 0}, "on_each_pair's_order": {"agree": 9, "disagree": 0, "too_close_to_tell": 1}, "mean_difference": 0.188, "mean_absolute_difference_as_percent_of_the_mean_size": 9.0, "mean_absolute_difference_in_changes_between_members_as_percent_of_their_mean_size": 18.1}, "HSE06-D3(BJ) against r²SCAN+rVV10": {"on_each_member's_sign": {"agree": 3, "disagree": 0}, "on_each_pair's_order": {"agree": 2, "disagree": 0, "too_close_to_tell": 1}, "mean_difference": -0.04, "mean_absolute_difference_as_percent_of_the_mean_size": 3.5, "mean_absolute_difference_in_changes_between_members_as_percent_of_their_mean_size": 36.1}, "ωB97M-V against r²SCAN+rVV10": {"on_each_member's_sign": {"agree": 3, "disagree": 0}, "on_each_pair's_order": {"agree": 2, "disagree": 0, "too_close_to_tell": 1}, "mean_difference": -0.06, "mean_absolute_difference_as_percent_of_the_mean_size": 4.5, "mean_absolute_difference_in_changes_between_members_as_percent_of_their_mean_size": 33.3}}}, {"quantity": "the energy of the fastest reaction's top on the layer with one molecule missing, from the reactants, in eV"}]}